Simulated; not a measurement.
{"material": "P-3m1 PtTe₂(0001) on P6₃/m AcBr₃(10-10)", "family": "metals on semiconductors and insulators", "design": {"substrate": "AcBr3", "film": "PtTe2", "fit": 1}, "method": "One abrupt interface between two stoichiometric slabs in vacuum, at 0 K, with the film strained to the substrate. Indices are on the axes of each space group's standard setting. Each crystal was relaxed beforehand in r²SCAN+rVV10 in VASP. The learned potential PET-MAD ranked its faces and endings, and with D3 chose the arrangement, and but for magnetic metals and some other magnets set the film's thinning and inner displacements and each slab's far face, which DFT holds as they are. r²SCAN+rVV10 in our DFT code (PAW, 480 eV, dipole correction) relaxed up to 6 Å on each side of the interface, and the same atoms of each slab alone, for up to three pairs of endings. The values are those of the pair with the highest work of separation less the cost of its two cuts, which is the potential's less what the bare slabs gain in DFT. Band edges are those of the unstrained bulk crystals in HSE06, plus any spin–orbit shift from r²SCAN in VASP, lined up by the atoms' potentials in each slab's middle, and followed to the interface along any field there.", "check_against_measurements": {"summary": "The barriers were compared with published measurements on 249 pairs, whatever face was measured and with a pair's two barriers related by its measured gap, and were 0.45 eV off for electrons and 0.53 for holes (root mean square), with the largest misses on wide gaps. Their differences between two substrates under one metal beat predicting none, though for electrons only narrowly without the gaps of over 5 eV, but those between two metals on one substrate didn't: they were 0.44 eV off against 0.38, though 70% of those measured at 0.2 eV or more had the right sign. The works were compared with those of 62 pairs, mostly from liquid drops on ceramics or glass and then raised by 28% (the median by which the solid metals' calculated surface energies exceed their liquids' measured surface tensions), and were 0.76 J/m² too high on average, most of all on nitrides, SiC and diamond, and their differences were worse than predicting none (1.04 against 0.54 J/m²). The dipole is unchecked. Where two metals' barriers were calculated to differ by 0.65 eV or more, the measured difference was typically a third of that, so a ranking of metals is the calculation's, and may not hold in real contacts. The 25 electron barriers that were calculated at 0.6 eV or less, with 1.5 eV or more for holes, were 0.5 eV too low on average. About a fifth of the library was added after this comparison: most of its magnets, ordered alloys and semimetals, every crystal of over 24 atoms, and those with Pr, Nd or a noble gas. Eleven electron barriers with those metals, seven of them Cr's, were then 0.77 eV off, or 0.43 without Cr on BN, which was 2.2 eV too low. Three more were stopped unfinished.", "properties": {"electron barrier": {"bar": "missed, with an error in a change of substrate of 0.63 eV, against a bar of 0.40 and 1.31 for predicting no change", "least_change_taken_as_resolved": "0.65 eV"}, "hole barrier": {"bar": "missed, with an error in a change of substrate of 0.80 eV, against a bar of 0.40 and 1.71 for predicting no change", "least_change_taken_as_resolved": "0.8 eV"}}, "failed": {"a barrier's change between two metals on one substrate": "an error of 0.44 eV, against a bar of 0.40 and 0.38 for predicting no change", "work of separation": "an error in a change of 1.04 J/m², against a bar of 0.45 and 0.54 for predicting no change"}}, "known_limit": "Against measurements of liquid metals on crystals with a gap, this method's works of separation did worse than predicting no change. They are those of ideal, clean faces, and can be many times the measured ones, above all on diamond, SiC and nitrides.", "warnings": ["Nothing tests how far the two crystals would react in time, or whether this interface could be grown. Other faces, endings or oxygen contents can give very different values."], "substrate": {"formula": "AcBr3", "space_group": "P6_3/m", "lattice_lengths_A": [8.083, 8.083, 4.706], "face": "(10-10)", "cells_in_the_ending": 1, "outer_planes_before_relaxing": "Br, AcBr at 1.6 Å, Br at 2.1 Å", "on_the_relaxed_bare_face": "each element's outermost atom lies at a depth of 0.0 Å for Br and 1.8 Å for Ac", "hse06_gap_eV": 4.93, "r2scan_rvv10_gap_without_spin_orbit_coupling_eV": 4.54, "spin_orbit_coupling_included": true, "bare_ionisation_energy_eV": 7.75, "bare_electron_affinity_eV": 2.82}, "film": {"formula": "PtTe2", "space_group": "P-3m1", "lattice_lengths_A": [4.042, 4.042, 5.304], "face": "(0001)", "cells_in_the_ending": 1, "outer_planes_before_relaxing": "Te, Pt at 1.4 Å, Te at 2.7 Å", "on_the_relaxed_bare_face": "each element's outermost atom lies at a depth of 0.0 Å for Te and 1.4 Å for Pt", "note": "The lattice lengths are the unstrained crystal's, and the bare levels the strained film's.", "bare_work_function_eV": 4.49}, "fit": "8 cells of PtTe₂(0001) on 3 of AcBr₃(10-10), with [11-20] along [1-210], in 114.1 Å² and 144 atoms; the film is strained by +0.8% and +0.0% in the plane and −0.4% along its normal", "values": {"electron_barrier_eV": 1.67, "hole_barrier_eV": 3.26, "work_of_separation_J_per_m2": 0.14, "shortest_distance_across_A": 3.29, "interface_dipole_eV": -0.0}, "standard_errors": {}, "definitions": {"electron_barrier_eV": "The substrate's conduction edge less the Fermi level.", "hole_barrier_eV": "The Fermi level less the substrate's valence edge.", "work_of_separation_J_per_m2": "The energy to part the interface into two relaxed slabs, with the film still strained.", "shortest_distance_across_A": "The shortest distance between an atom of the substrate and one of the film.", "interface_dipole_eV": "How far joining raises the film's levels against the substrate's, from where a common vacuum level puts them."}, "search": ["the learned potential PET-MAD, with D3's dispersion, relaxed 32 placings, and has a work of separation of 0.22 J/m² for this one", "AcBr₃ ends, before relaxing and in one cell of its face, in Br, AcBr at 1.6 Å, Br at 2.1 Å", "PtTe₂ ends, before relaxing and in one cell of its face, in Te, Pt at 1.4 Å, Te at 2.7 Å"], "other_endings": [], "bonding": "shortest distance across 3.29 Å (Te–Br, the film's atom first); contacts within 1.17 times their covalent radii and 0.7 Å of both atoms' shortest: none", "structure": {"cell_A": [[0.0, 8.083, 0.0], [-14.118, 0.0, 0.0], [0.0, 0.0, 50.4]], "symbols": "Br Br Ac Br Br Ac Br Br Br Br Ac Br Br Ac Br Br Br Br Ac Br Br Ac Br Br Br Br Ac Br Br Ac Br Br Br Br Ac Br Br Ac Br Br Br Br Ac Br Br Ac Br Br Br Br Ac Br Br Ac Br Br Br Br Ac Br Br Ac Br Br Br Br Ac Br Br Ac Br Br Te Pt Te Te Pt Te Te Pt Te Te Pt Te Te Pt Te Te Pt Te Te Pt Te Te Pt Te Te Pt Te Te Pt Te Te Pt Te Te Pt Te Te Pt Te Te Pt Te Te Pt Te Te Pt Te Te Pt Te Te Pt Te Te Pt Te Te Pt Te Te Pt Te Te Pt Te Te Pt Te Te Pt Te", "substrate_atoms": 72, "positions_from_the_learned_potential_A": [[-5.89, 5.13, 7.36], [-5.88, 1.9, 8.78], [-8.23, 4.11, 9.19], [-8.24, 7.28, 9.4], [-5.88, 4.88, 11.19], [-5.89, 0.01, 11.38], [-8.23, 2.16, 11.71], [-8.24, 6.78, 13.1], [-5.88, 1.3, 14.3], [-5.88, 5.93, 15.78], [-8.24, 0.0, 16.03], [-8.24, 3.19, 16.38], [-5.88, 0.85, 18.03], [-5.88, 4.04, 18.37], [-8.24, 6.19, 18.63], [-8.24, 2.74, 20.1], [-5.88, 5.34, 21.3], [-5.85, 1.92, 22.67], [-8.24, 4.05, 22.99], [-8.23, 7.29, 23.12], [-5.92, 4.87, 24.98], [-5.86, 8.05, 25.14], [-8.23, 2.17, 25.56], [-8.26, 7.07, 26.81], [-1.18, 5.13, 7.36], [-1.18, 1.9, 8.78], [-3.53, 4.11, 9.19], [-3.53, 7.28, 9.4], [-1.17, 4.88, 11.19], [-1.18, 0.01, 11.38], [-3.53, 2.16, 11.71], [-3.53, 6.78, 13.1], [-1.18, 1.3, 14.3], [-1.18, 5.93, 15.78], [-3.53, 0.0, 16.03], [-3.53, 3.19, 16.38], [-1.18, 0.85, 18.03], [-1.18, 4.04, 18.37], [-3.53, 6.19, 18.63], [-3.53, 2.74, 20.1], [-1.18, 5.34, 21.3], [-1.18, 1.91, 22.76], [-3.53, 4.06, 23.05], [-3.49, 7.29, 23.16], [-1.16, 4.82, 24.98], [-1.17, 8.04, 25.29], [-3.55, 2.12, 25.73], [-3.51, 6.7, 26.74], [-10.59, 5.13, 7.36], [-10.59, 1.9, 8.78], [-12.94, 4.11, 9.19], [-12.94, 7.28, 9.4], [-10.58, 4.88, 11.19], [-10.59, 0.01, 11.38], [-12.94, 2.16, 11.71], [-12.94, 6.78, 13.1], [-10.59, 1.3, 14.3], [-10.59, 5.93, 15.78], [-12.94, 0.0, 16.03], [-12.94, 3.19, 16.38], [-10.59, 0.85, 18.03], [-10.59, 4.04, 18.37], [-12.94, 6.19, 18.63], [-12.94, 2.74, 20.1], [-10.59, 5.34, 21.3], [-10.61, 1.92, 22.64], [-12.94, 4.05, 23.04], [-12.99, 7.28, 23.16], [-10.55, 4.87, 24.97], [-10.61, 8.06, 25.12], [-12.9, 2.13, 25.7], [-12.93, 6.73, 26.78], [-9.16, 3.93, 43.04], [-10.34, 1.91, 41.67], [-7.99, 1.91, 40.32], [-9.19, 3.93, 37.68], [-10.37, 1.91, 36.32], [-8.02, 1.91, 34.97], [-9.23, 3.94, 32.39], [-10.39, 1.93, 31.01], [-8.02, 1.9, 29.69], [-5.63, 1.91, 43.04], [-6.81, 7.97, 41.67], [-4.46, 7.97, 40.32], [-5.66, 1.91, 37.68], [-6.84, 7.98, 36.32], [-4.49, 7.98, 34.97], [-5.62, 1.88, 32.39], [-6.87, 7.96, 31.08], [-4.61, 8.0, 29.63], [-9.16, 7.97, 43.04], [-10.34, 5.95, 41.67], [-7.99, 5.95, 40.32], [-9.19, 7.98, 37.68], [-10.37, 5.96, 36.32], [-8.02, 5.95, 34.97], [-9.25, 7.98, 32.39], [-10.39, 5.96, 31.0], [-8.01, 5.88, 29.78], [-5.63, 5.95, 43.04], [-6.81, 3.93, 41.67], [-4.46, 3.93, 40.32], [-5.66, 5.96, 37.68], [-6.84, 3.94, 36.32], [-4.49, 3.93, 34.97], [-5.64, 5.94, 32.39], [-6.84, 3.9, 31.09], [-4.56, 3.94, 29.59], [-2.1, 3.93, 43.04], [-3.28, 1.91, 41.67], [-0.93, 1.91, 40.32], [-2.13, 3.93, 37.68], [-3.31, 1.91, 36.32], [-0.96, 1.91, 34.97], [-2.14, 3.94, 32.24], [-3.34, 1.91, 30.92], [-1.01, 1.89, 29.46], [-12.69, 1.91, 43.04], [-13.87, 7.97, 41.67], [-11.52, 7.97, 40.32], [-12.72, 1.91, 37.68], [-13.9, 7.98, 36.32], [-11.54, 7.98, 34.97], [-12.78, 1.92, 32.26], [-13.93, 7.98, 30.86], [-11.5, 8.01, 29.6], [-2.1, 7.97, 43.04], [-3.28, 5.95, 41.67], [-0.93, 5.95, 40.32], [-2.13, 7.98, 37.68], [-3.31, 5.96, 36.32], [-0.96, 5.95, 34.97], [-2.13, 7.98, 32.25], [-3.35, 5.96, 30.93], [-1.04, 5.97, 29.51], [-12.69, 5.95, 43.04], [-13.87, 3.93, 41.67], [-11.52, 3.93, 40.32], [-12.72, 5.96, 37.68], [-13.9, 3.94, 36.32], [-11.54, 3.93, 34.97], [-12.79, 5.95, 32.25], [-13.93, 3.94, 30.85], [-11.53, 3.94, 29.57]], "relaxed_positions_A": [[-5.89, 5.13, 7.36], [-5.88, 1.9, 8.78], [-8.23, 4.11, 9.19], [-8.24, 7.28, 9.4], [-5.88, 4.88, 11.19], [-5.89, 0.01, 11.38], [-8.23, 2.16, 11.71], [-8.24, 6.78, 13.1], [-5.88, 1.3, 14.3], [-5.88, 5.93, 15.78], [-8.24, 0.0, 16.03], [-8.24, 3.19, 16.38], [-5.88, 0.85, 18.03], [-5.88, 4.04, 18.37], [-8.24, 6.19, 18.63], [-8.24, 2.74, 20.1], [-5.88, 5.34, 21.3], [-5.87, 1.93, 22.72], [-8.24, 4.08, 23.01], [-8.23, 7.28, 23.2], [-5.9, 4.92, 24.98], [-5.86, 8.07, 25.2], [-8.24, 2.22, 25.58], [-8.25, 7.11, 26.87], [-1.18, 5.13, 7.36], [-1.18, 1.9, 8.78], [-3.53, 4.11, 9.19], [-3.53, 7.28, 9.4], [-1.17, 4.88, 11.19], [-1.18, 0.01, 11.38], [-3.53, 2.16, 11.71], [-3.53, 6.78, 13.1], [-1.18, 1.3, 14.3], [-1.18, 5.93, 15.78], [-3.53, 0.0, 16.03], [-3.53, 3.19, 16.38], [-1.18, 0.85, 18.03], [-1.18, 4.04, 18.37], [-3.53, 6.19, 18.63], [-3.53, 2.74, 20.1], [-1.18, 5.34, 21.3], [-1.18, 1.92, 22.73], [-3.53, 4.06, 23.03], [-3.53, 7.27, 23.17], [-1.16, 4.87, 24.95], [-1.17, 8.05, 25.2], [-3.53, 2.15, 25.67], [-3.46, 6.81, 26.8], [-10.59, 5.13, 7.36], [-10.59, 1.9, 8.78], [-12.94, 4.11, 9.19], [-12.94, 7.28, 9.4], [-10.58, 4.88, 11.19], [-10.59, 0.01, 11.38], [-12.94, 2.16, 11.71], [-12.94, 6.78, 13.1], [-10.59, 1.3, 14.3], [-10.59, 5.93, 15.78], [-12.94, 0.0, 16.03], [-12.94, 3.19, 16.38], [-10.59, 0.85, 18.03], [-10.59, 4.04, 18.37], [-12.94, 6.19, 18.63], [-12.94, 2.74, 20.1], [-10.59, 5.34, 21.3], [-10.6, 1.92, 22.72], [-12.94, 4.06, 23.02], [-12.95, 7.26, 23.18], [-10.58, 4.92, 24.97], [-10.62, 8.08, 25.2], [-12.94, 2.16, 25.66], [-12.99, 6.85, 26.84], [-9.12, 3.91, 43.09], [-10.3, 1.89, 41.72], [-7.95, 1.89, 40.37], [-9.15, 3.92, 37.73], [-10.33, 1.9, 36.37], [-7.98, 1.9, 35.02], [-9.23, 3.93, 32.53], [-10.39, 1.92, 31.16], [-8.03, 1.89, 29.82], [-5.59, 1.89, 43.09], [-6.77, 7.95, 41.72], [-4.42, 7.95, 40.37], [-5.62, 1.9, 37.73], [-6.8, 7.96, 36.37], [-4.45, 7.96, 35.02], [-5.65, 1.88, 32.53], [-6.88, 7.95, 31.23], [-4.62, 8.0, 29.8], [-9.12, 7.95, 43.09], [-10.3, 5.93, 41.72], [-7.95, 5.93, 40.37], [-9.15, 7.96, 37.73], [-10.33, 5.94, 36.37], [-7.98, 5.94, 35.02], [-9.25, 7.97, 32.52], [-10.39, 5.94, 31.15], [-8.01, 5.87, 29.9], [-5.59, 5.93, 43.09], [-6.77, 3.91, 41.72], [-4.42, 3.91, 40.37], [-5.62, 5.94, 37.73], [-6.8, 3.92, 36.37], [-4.45, 3.92, 35.02], [-5.66, 5.93, 32.52], [-6.84, 3.89, 31.23], [-4.56, 3.92, 29.75], [-2.06, 3.91, 43.09], [-3.24, 1.89, 41.72], [-0.89, 1.89, 40.37], [-2.09, 3.92, 37.73], [-3.27, 1.9, 36.37], [-0.92, 1.9, 35.02], [-2.14, 3.93, 32.4], [-3.34, 1.91, 31.1], [-1.01, 1.88, 29.65], [-12.65, 1.89, 43.09], [-13.83, 7.95, 41.72], [-11.48, 7.95, 40.37], [-12.68, 1.9, 37.73], [-13.86, 7.96, 36.37], [-11.51, 7.96, 35.02], [-12.77, 1.9, 32.41], [-13.92, 7.96, 31.03], [-11.49, 8.01, 29.75], [-2.06, 7.95, 43.09], [-3.24, 5.93, 41.72], [-0.89, 5.93, 40.37], [-2.09, 7.96, 37.73], [-3.27, 5.94, 36.37], [-0.92, 5.94, 35.02], [-2.14, 7.96, 32.4], [-3.35, 5.95, 31.09], [-1.03, 5.93, 29.69], [-12.65, 5.93, 43.09], [-13.83, 3.91, 41.72], [-11.48, 3.91, 40.37], [-12.68, 5.94, 37.73], [-13.86, 3.92, 36.37], [-11.51, 3.92, 35.02], [-12.78, 5.94, 32.4], [-13.93, 3.92, 31.04], [-11.54, 3.92, 29.72]], "largest_force_eV_per_A": 0.037}, "run_times": ["structure search with the learned potential PET-MAD and D3 (144 atoms): 200 s on 16 vCPUs (AMD EPYC).", "r²SCAN+rVV10 potentials and edges of a bulk crystal in our DFT code (8 atoms): 7 s on 16 vCPUs (Intel Xeon).", "HSE06 band edges of a bulk crystal in our DFT code (8 atoms): 58 s on 16 vCPUs (AMD EPYC).", "r²SCAN+rVV10 relaxation of a slab in our DFT code (144 atoms): 778 s on 60 vCPUs (AMD EPYC).", "r²SCAN+rVV10 single point of a slab in our DFT code (144 atoms): 465 s on 60 vCPUs (AMD EPYC).", "r²SCAN+rVV10 relaxation of a slab in our DFT code (72 atoms): 265 s on 16 vCPUs (AMD EPYC).", "r²SCAN+rVV10 single point of a slab in our DFT code (72 atoms): 189 s on 16 vCPUs (AMD EPYC).", "r²SCAN+rVV10 relaxation of a slab in our DFT code (72 atoms): 73 s on 16 vCPUs (AMD EPYC).", "r²SCAN+rVV10 single point of a slab in our DFT code (72 atoms): 83 s on 16 vCPUs (AMD EPYC)."]}